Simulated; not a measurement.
{"material": "Pnma Ca₂SiO₄(100) on P-4m2 InGaP₂(100) [zincblende (110)]", "family": "junctions of semiconductors and insulators", "design": {"substrate": "InGaP2", "film": "Ca2SiO4", "fit": 1}, "method": "One abrupt interface between two stoichiometric slabs in vacuum, at 0 K, with the film strained to the substrate. Indices are on the axes of each space group's standard setting. Each crystal was relaxed beforehand in r²SCAN+rVV10 in VASP. The learned potential PET-MAD ranked its faces and endings, and with D3 chose the arrangement, and but for magnetic metals and some other magnets set the film's thinning and inner displacements and each slab's far face, which DFT holds as they are. r²SCAN+rVV10 in our DFT code (PAW, 480 eV, dipole correction) relaxed up to 6 Å on each side of the interface, and the same atoms of each slab alone, for up to three pairs of endings. The values are those of the pair with the highest work of separation less the cost of its two cuts, which is the potential's less what the bare slabs gain in DFT. Band edges are those of the unstrained bulk crystals in HSE06, plus any spin–orbit shift from r²SCAN in VASP, lined up by the atoms' potentials in each slab's middle, and followed to the interface along any field there.", "check_against_measurements": {"summary": "The valence offsets were compared with published measurements on 103 pairs, whatever face was measured, and the conduction offsets on 40, many of them derived from measured gaps. They were 0.91 and 0.93 eV off (root mean square). Half of the valence offsets were within 0.38 eV, but 19 missed by over 1 eV, and the worst by 3.9 eV. Sorted afterwards, those with a face that is said to be made neutral by a partly filled plane, or with a warning of a field, did no better than predicting no change, and those with a gap of over 6 eV were about 1.2 eV off. The work and the dipole are unchecked. About a fifth of the library was added after this comparison: most of its magnets, ordered alloys and semimetals, every crystal of over 24 atoms, and those with Pr, Nd or a noble gas.", "properties": {"valence offset": {"bar": "missed, with a mean error in a change of 0.92 eV, against a bar of 0.35 and 1.76 for predicting no change", "least_change_taken_as_resolved": "0.95 eV"}, "conduction offset": {"bar": "missed, with a mean error in a change of 0.70 eV, against a bar of 0.35 and 1.42 for predicting no change", "least_change_taken_as_resolved": "0.95 eV"}}}, "warnings": ["Under this face, InGaP₂'s ordered cell has planes with unlike shares of In and Ga, where a random alloy's are alike. So its bare levels and the values belong to this ordering and ending, and needn't be the alloy's.", "InGaP₂ is a small ordered cell, which stands for a crystal whose mixed atoms are usually disordered. Its gap and band edges may differ from a random one's by a few tenths of an eV.", "Only those faces of Ca₂SiO₄ that have small cells were tried, so it may have one of lower energy.", "Nothing tests how far the two crystals would react in time, or whether this interface could be grown. Other faces, endings or oxygen contents can give very different values."], "substrate": {"formula": "InGaP2", "space_group": "P-4m2", "lattice_lengths_A": [3.985, 3.985, 5.709], "face": "(100)", "cells_in_the_ending": 1, "outer_planes_before_relaxing": "InP, GaP at 2.0 Å", "on_the_relaxed_bare_face": "each element's outermost atom lies at a depth of 0.0 Å for P, 0.6 Å for In and 2.1 Å for Ga", "hse06_gap_eV": 1.78, "r2scan_rvv10_gap_without_spin_orbit_coupling_eV": 1.39, "spin_orbit_coupling_included": true, "bare_ionisation_energy_eV": 5.42, "bare_electron_affinity_eV": 3.63}, "film": {"formula": "Ca2SiO4", "space_group": "Pnma", "lattice_lengths_A": [11.174, 6.745, 5.072], "face": "(100)", "cells_in_the_ending": 1, "outer_planes_before_relaxing": "Ca, O₂ at 0.6 Å, SiO at 1.4 Å, O at 2.0 Å", "on_the_relaxed_bare_face": "each element's outermost atom lies at a depth of 0.0 Å for Ca, 0.3 Å for O and 1.0 Å for Si", "note": "The lattice lengths are the unstrained crystal's, and the bare levels the strained film's.", "hse06_gap_eV": 5.93, "r2scan_rvv10_gap_without_spin_orbit_coupling_eV": 4.7, "spin_orbit_coupling_included": false, "bare_ionisation_energy_eV": 5.72, "bare_electron_affinity_eV": -0.21}, "fit": "2 cells of Ca₂SiO₄(100) on 3 of InGaP₂(100), with [010] along [011], in 68.2 Å² and 184 atoms; the film is strained by +3.3% and −3.4% in the plane and +0.3% along its normal", "values": {"valence_offset_eV": -2.39, "conduction_offset_eV": 1.76, "work_of_separation_J_per_m2": 0.6, "shortest_distance_across_A": 2.28, "interface_dipole_eV": -2.09, "alignment": "straddling (type I), with the lower conduction edge in InGaP₂ and the higher valence edge in InGaP₂"}, "standard_errors": {}, "definitions": {"valence_offset_eV": "The film's valence edge less the substrate's.", "conduction_offset_eV": "The film's conduction edge less the substrate's.", "work_of_separation_J_per_m2": "The energy to part the interface into two relaxed slabs, with the film still strained.", "shortest_distance_across_A": "The shortest distance between an atom of the substrate and one of the film.", "interface_dipole_eV": "How far joining raises the film's levels against the substrate's, from where a common vacuum level puts them."}, "search": ["the learned potential PET-MAD, with D3's dispersion, relaxed 32 placings of 2 pairs of endings, and has a work of separation of 0.63 J/m² for this one", "InGaP₂ ends, before relaxing and in one cell of its face, in InP, GaP at 2.0 Å", "Ca₂SiO₄ ends, before relaxing and in one cell of its face, in Ca, O₂ at 0.6 Å, SiO at 1.4 Å, O at 2.0 Å", "InGaP₂'s indices are on its ordered cell's axes, and its (100) is the (110) face of its parent zincblende"], "other_endings": ["in the same DFT with InGaP₂ ending in GaP, InP at 2.0 Å, which ranks 0.27 J/m² behind: valence offset −0.64 eV, conduction offset +3.51 eV, dipole −0.67 eV and work of separation 0.33 J/m², with a bare ionisation energy of 5.76 eV for InGaP₂ and Ca–P nearest across (its joined cell's furthest atom, of Ca, moved 0.67 Å)"], "bonding": "shortest distance across 2.28 Å (O–In, the film's atom first); contacts within 1.17 times their covalent radii and 0.7 Å of both atoms' shortest: O–In 2.9 per nm² at 2.28–2.29 Å, Ca–P 2.9 per nm² at 2.69–2.90 Å, Ca–In 1.5 per nm² at 3.38 Å", "structure": {"cell_A": [[3.985, 5.709, 0.0], [-7.969, 5.709, 0.0], [0.0, 0.0, 60.48]], "symbols": "Ga P In P Ga P In P Ga P In P Ga P In P Ga P In P Ga P In P Ga P In P Ga P In P Ga P In P Ga P In P Ga P In P Ga P In P Ga P In P Ga P In P Ga P In P Ga P In P Ga P In P Ga P In P Ca O O Si O O Ca Ca O O Si O O Ca Ca O O Si O O Ca Ca O O Si O O Ca Ca O O Si O O Ca Ca O O Si O O Ca Ca O O Si O O Ca Ca O O Si O O Ca Ca O O Si O O Ca Ca O O Si O O Ca Ca O O Si O O Ca Ca O O Si O O Ca Ca O O Si O O Ca Ca O O Si O O Ca Ca O O Si O O Ca Ca O O Si O O Ca", "substrate_atoms": 72, "positions_from_the_learned_potential_A": [[-2.0, 8.21, 8.31], [-3.99, 7.16, 7.62], [-3.98, 5.73, 9.75], [-1.99, 9.89, 9.93], [-1.99, 8.55, 11.9], [-3.98, 7.23, 11.84], [-3.98, 5.71, 13.86], [-1.99, 9.87, 13.86], [-1.99, 8.56, 15.85], [-3.98, 7.26, 15.85], [-3.98, 5.71, 17.84], [-1.99, 9.87, 17.84], [-1.99, 8.56, 19.84], [-3.98, 7.26, 19.84], [-3.98, 5.71, 21.83], [-1.99, 9.87, 21.83], [-1.99, 8.56, 23.82], [-3.98, 7.26, 23.82], [-3.97, 5.73, 25.79], [-1.99, 9.89, 25.78], [-1.94, 8.61, 27.78], [-4.04, 7.43, 27.75], [-4.03, 5.4, 29.11], [-1.83, 9.61, 29.91], [-5.98, 8.21, 8.31], [-0.0, 1.45, 7.62], [0.0, 0.02, 9.75], [1.99, 4.18, 9.93], [-5.97, 8.55, 11.9], [0.0, 1.52, 11.84], [0.0, 0.0, 13.86], [1.99, 4.16, 13.86], [1.99, 2.85, 15.85], [-0.0, 1.55, 15.85], [0.0, 0.0, 17.84], [1.99, 4.16, 17.84], [1.99, 2.85, 19.84], [-0.0, 1.55, 19.84], [0.0, 0.0, 21.83], [1.99, 4.16, 21.83], [1.99, 2.85, 23.82], [-0.0, 1.55, 23.82], [-0.01, 0.02, 25.88], [1.97, 4.17, 25.77], [1.82, 2.94, 27.78], [0.02, 1.4, 28.02], [-3.97, 10.83, 29.93], [1.75, 4.12, 29.8], [-2.0, 2.5, 8.31], [-0.0, 7.16, 7.62], [0.0, 5.73, 9.75], [-1.99, 4.18, 9.93], [-1.99, 2.84, 11.9], [0.0, 7.23, 11.84], [0.0, 5.71, 13.86], [-1.99, 4.16, 13.86], [-1.99, 2.85, 15.85], [-0.0, 7.26, 15.85], [0.0, 5.71, 17.84], [-1.99, 4.16, 17.84], [-1.99, 2.85, 19.84], [-0.0, 7.26, 19.84], [0.0, 5.71, 21.83], [-1.99, 4.16, 21.83], [-1.99, 2.85, 23.82], [-0.0, 7.26, 23.82], [-0.01, 5.73, 25.86], [-1.98, 4.15, 25.78], [-1.9, 2.78, 27.72], [0.04, 7.29, 27.86], [-0.07, 5.87, 29.96], [-1.91, 4.2, 29.54], [1.28, 6.13, 52.86], [-1.02, 1.8, 52.57], [0.6, 4.07, 52.56], [-0.66, 3.25, 51.89], [-1.94, 4.18, 51.67], [0.16, 6.96, 51.25], [2.01, 3.4, 50.79], [0.1, 0.66, 50.8], [-0.11, 2.85, 50.36], [2.03, 5.62, 49.89], [0.72, 6.56, 49.72], [-3.0, 2.27, 48.97], [-0.53, 5.83, 48.97], [-1.04, 3.54, 48.42], [2.94, 4.97, 47.71], [-0.56, 1.56, 47.09], [0.96, 3.73, 47.09], [0.71, 2.28, 46.35], [-1.97, 4.19, 46.29], [-0.19, 7.19, 45.7], [0.0, 4.93, 45.26], [-1.99, 2.07, 45.26], [0.2, 2.66, 44.82], [1.97, 5.66, 44.23], [-0.7, 7.57, 44.17], [-3.42, 2.59, 43.43], [-0.96, 6.12, 43.43], [-2.93, 4.88, 42.81], [1.05, 6.31, 42.11], [-0.96, 1.84, 41.49], [0.57, 4.01, 41.49], [-0.7, 3.28, 40.74], [-2.01, 4.23, 40.69], [0.2, 6.94, 40.1], [2.0, 3.5, 39.66], [0.0, 0.64, 39.66], [-0.19, 2.91, 39.22], [2.02, 5.62, 38.62], [0.71, 6.57, 38.57], [-3.02, 2.3, 37.83], [-0.56, 5.84, 37.83], [-1.05, 3.54, 37.2], [2.97, 4.99, 36.51], [-0.53, 1.57, 35.98], [1.01, 3.7, 35.91], [0.73, 2.25, 35.18], [-1.96, 4.22, 35.04], [-0.22, 7.05, 34.51], [0.09, 4.89, 34.15], [-2.02, 1.99, 34.2], [0.13, 2.63, 33.67], [1.97, 5.64, 33.32], [-0.65, 7.58, 32.99], [-3.35, 2.7, 32.48], [-0.85, 6.2, 32.05], [-2.65, 4.68, 32.09], [-2.7, 8.99, 52.86], [-5.0, 4.65, 52.57], [-3.39, 6.93, 52.56], [-4.64, 6.1, 51.89], [-5.93, 7.04, 51.67], [-3.83, 9.82, 51.25], [-1.98, 6.25, 50.79], [-3.89, 3.51, 50.8], [-4.09, 5.7, 50.36], [-1.96, 8.47, 49.89], [-3.26, 9.41, 49.72], [-6.99, 5.13, 48.97], [-4.51, 8.68, 48.97], [-5.03, 6.39, 48.42], [-1.05, 7.83, 47.71], [-4.55, 4.41, 47.09], [-3.02, 6.58, 47.09], [-3.28, 5.14, 46.35], [-5.95, 7.04, 46.29], [-4.18, 10.05, 45.7], [-3.98, 7.78, 45.26], [-5.98, 4.92, 45.26], [-3.79, 5.51, 44.82], [-2.01, 8.52, 44.23], [3.28, 4.71, 44.17], [-7.4, 5.44, 43.43], [-4.94, 8.98, 43.43], [1.05, 2.02, 42.81], [-2.93, 9.16, 42.11], [-4.94, 4.69, 41.49], [-3.42, 6.87, 41.49], [-4.69, 6.14, 40.74], [-6.0, 7.09, 40.69], [-3.79, 9.79, 40.1], [-1.99, 6.35, 39.66], [-3.98, 3.5, 39.66], [-4.18, 5.76, 39.22], [-1.97, 8.47, 38.62], [-3.28, 9.42, 38.57], [-7.01, 5.16, 37.83], [-4.54, 8.69, 37.83], [-5.03, 6.4, 37.2], [-1.06, 7.83, 36.5], [-4.53, 4.4, 35.86], [-3.01, 6.56, 36.01], [-3.26, 5.17, 35.2], [-5.94, 7.02, 35.06], [-3.99, 10.17, 34.53], [-3.91, 7.88, 34.19], [-5.88, 4.88, 33.96], [-3.75, 5.64, 33.68], [-1.98, 8.46, 33.2], [3.26, 4.74, 33.07], [-7.6, 5.6, 32.12], [-5.04, 8.95, 32.53], [1.19, 2.13, 31.83]], "relaxed_positions_A": [[-2.0, 8.21, 8.31], [-3.99, 7.16, 7.62], [-3.98, 5.73, 9.75], [-1.99, 9.89, 9.93], [-1.99, 8.55, 11.9], [-3.98, 7.23, 11.84], [-3.98, 5.71, 13.86], [-1.99, 9.87, 13.86], [-1.99, 8.56, 15.85], [-3.98, 7.26, 15.85], [-3.98, 5.71, 17.84], [-1.99, 9.87, 17.84], [-1.99, 8.56, 19.84], [-3.98, 7.26, 19.84], [-3.98, 5.71, 21.83], [-1.99, 9.87, 21.83], [-1.99, 8.56, 23.82], [-3.98, 7.26, 23.82], [-3.98, 5.73, 25.8], [-1.99, 9.89, 25.79], [-1.93, 8.61, 27.78], [-4.04, 7.44, 27.76], [-4.06, 5.41, 29.13], [-1.84, 9.59, 29.94], [-5.98, 8.21, 8.31], [-0.0, 1.45, 7.62], [0.0, 0.02, 9.75], [1.99, 4.18, 9.93], [-5.97, 8.55, 11.9], [0.0, 1.52, 11.84], [0.0, 0.0, 13.86], [1.99, 4.16, 13.86], [1.99, 2.85, 15.85], [0.0, 1.55, 15.85], [0.0, 0.0, 17.84], [1.99, 4.16, 17.84], [1.99, 2.85, 19.84], [0.0, 1.55, 19.84], [0.0, 0.0, 21.83], [1.99, 4.16, 21.83], [1.99, 2.85, 23.82], [0.0, 1.55, 23.82], [-0.01, 0.02, 25.88], [1.97, 4.17, 25.78], [1.83, 2.94, 27.79], [0.01, 1.41, 28.03], [-3.97, 10.85, 29.91], [1.75, 4.12, 29.81], [-2.0, 2.5, 8.31], [-0.0, 7.16, 7.62], [0.0, 5.73, 9.75], [-1.99, 4.18, 9.93], [-1.99, 2.84, 11.9], [0.0, 7.23, 11.84], [0.0, 5.71, 13.86], [-1.99, 4.16, 13.86], [-1.99, 2.85, 15.85], [0.0, 7.26, 15.85], [0.0, 5.71, 17.84], [-1.99, 4.16, 17.84], [-1.99, 2.85, 19.84], [0.0, 7.26, 19.84], [0.0, 5.71, 21.83], [-1.99, 4.16, 21.83], [-1.99, 2.85, 23.82], [0.0, 7.26, 23.82], [-0.01, 5.73, 25.86], [-1.98, 4.15, 25.78], [-1.92, 2.79, 27.72], [0.03, 7.29, 27.86], [-0.09, 5.85, 29.95], [-1.93, 4.19, 29.55], [1.29, 6.14, 52.86], [-1.02, 1.8, 52.57], [0.6, 4.08, 52.56], [-0.65, 3.25, 51.89], [-1.94, 4.19, 51.66], [0.16, 6.96, 51.24], [2.01, 3.4, 50.79], [0.1, 0.66, 50.79], [-0.1, 2.85, 50.35], [2.03, 5.62, 49.89], [0.73, 6.56, 49.72], [-3.0, 2.28, 48.97], [-0.52, 5.83, 48.97], [-1.04, 3.54, 48.41], [2.94, 4.97, 47.71], [-0.56, 1.56, 47.09], [0.97, 3.73, 47.09], [0.71, 2.29, 46.34], [-1.97, 4.19, 46.29], [-0.19, 7.2, 45.7], [0.01, 4.93, 45.26], [-1.99, 2.07, 45.26], [0.2, 2.66, 44.82], [1.98, 5.66, 44.22], [-0.7, 7.57, 44.17], [-3.42, 2.59, 43.43], [-0.95, 6.12, 43.43], [-2.93, 4.88, 42.8], [1.06, 6.31, 42.11], [-0.95, 1.84, 41.48], [0.57, 4.02, 41.49], [-0.7, 3.29, 40.74], [-2.01, 4.24, 40.69], [0.2, 6.94, 40.1], [2.0, 3.5, 39.65], [0.01, 0.65, 39.65], [-0.19, 2.91, 39.21], [2.02, 5.62, 38.62], [0.71, 6.57, 38.57], [-3.02, 2.31, 37.83], [-0.56, 5.84, 37.82], [-1.04, 3.55, 37.2], [2.97, 4.99, 36.5], [-0.53, 1.57, 35.98], [1.01, 3.7, 35.9], [0.73, 2.25, 35.18], [-1.95, 4.22, 35.03], [-0.21, 7.05, 34.53], [0.09, 4.89, 34.12], [-2.01, 1.98, 34.21], [0.14, 2.63, 33.66], [1.98, 5.64, 33.33], [-0.65, 7.57, 33.01], [-3.35, 2.69, 32.49], [-0.84, 6.18, 32.08], [-2.64, 4.67, 32.11], [-2.7, 8.99, 52.86], [-5.0, 4.65, 52.57], [-3.38, 6.93, 52.56], [-4.64, 6.11, 51.89], [-5.92, 7.04, 51.66], [-3.82, 9.82, 51.24], [-1.97, 6.26, 50.79], [-3.88, 3.52, 50.79], [-4.09, 5.7, 50.35], [-1.95, 8.47, 49.89], [-3.26, 9.41, 49.72], [-6.98, 5.13, 48.97], [-4.51, 8.69, 48.97], [-5.02, 6.39, 48.41], [-1.04, 7.83, 47.71], [-4.54, 4.41, 47.09], [-3.02, 6.59, 47.09], [-3.27, 5.14, 46.34], [-5.95, 7.05, 46.29], [-4.17, 10.05, 45.7], [-3.98, 7.78, 45.26], [-5.97, 4.93, 45.26], [-3.79, 5.52, 44.82], [-2.01, 8.52, 44.22], [3.28, 4.72, 44.17], [-7.4, 5.44, 43.43], [-4.94, 8.98, 43.43], [1.06, 2.03, 42.8], [-2.93, 9.16, 42.11], [-4.94, 4.7, 41.48], [-3.42, 6.87, 41.49], [-4.68, 6.14, 40.74], [-5.99, 7.09, 40.69], [-3.78, 9.8, 40.1], [-1.99, 6.36, 39.65], [-3.98, 3.5, 39.65], [-4.17, 5.77, 39.21], [-1.96, 8.47, 38.62], [-3.27, 9.42, 38.57], [-7.0, 5.16, 37.83], [-4.54, 8.69, 37.82], [-5.03, 6.4, 37.2], [-1.06, 7.83, 36.5], [-4.53, 4.4, 35.86], [-3.01, 6.56, 36.01], [-3.26, 5.17, 35.19], [-5.93, 7.02, 35.06], [-3.98, 10.16, 34.53], [-3.9, 7.88, 34.2], [-5.88, 4.89, 33.94], [-3.76, 5.65, 33.68], [-1.97, 8.45, 33.22], [3.27, 4.74, 33.07], [-7.59, 5.59, 32.13], [-5.03, 8.95, 32.53], [1.22, 2.11, 31.83]], "largest_force_eV_per_A": 0.066}, "run_times": ["structure search with the learned potential PET-MAD and D3 (184 atoms): 429 s on 16 vCPUs (AMD EPYC).", "r²SCAN+rVV10 potentials and edges of a bulk crystal in our DFT code, 2 runs (4 to 28 atoms): 5 to 15 s each on 16 vCPUs (AMD EPYC).", "HSE06 band edges of a bulk crystal in our DFT code (4 atoms): 8 s on 16 vCPUs (AMD EPYC).", "HSE06 band edges of a bulk crystal in our DFT code (28 atoms): 21 s on 60 vCPUs (AMD EPYC).", "r²SCAN+rVV10 relaxation of a slab in our DFT code, 5 runs (72 to 184 atoms): 73 to 785 s each on 16 vCPUs (Intel Xeon).", "r²SCAN+rVV10 single point of a slab in our DFT code, 5 runs (72 to 184 atoms): 37 to 384 s each on 16 vCPUs (Intel Xeon)."]}